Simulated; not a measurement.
{"title": "Diffusion of Si through ZrN, as an interstitial", "series": ["Guests in ZrN, between the sites", "Si in conducting nitrides, between the sites"], "method": "Plane-wave PAW DFT in our DFT code, in a neutral periodic cell of the ideal crystal, of fixed size, at 0 K, with no zero-point energy or spin–orbit coupling. The learned potential PET-OMat-S 1.0 proposed starting structures, and gives none of the values. r²SCAN relaxed them with quicker settings: a 2×2×2 k-mesh, a smearing of 0.2 eV, coarser grids, larger cores for a host's late metals, and plane waves that fade out around 390 eV. r²SCAN's energies are single points at those structures, on a 6×6×6 mesh (interpolated from a coarser one) with that cutoff at 510 eV and a search for lower electronic and magnetic states, and are extrapolated from a smearing of 0.1 eV to none. PBEsol, RPBE and optB86b-vdW gave single points on the coarse mesh, with spin only where r²SCAN has moments and with those structures stretched to each one's own lattice, and take r²SCAN's correction for the mesh. HSE06 did likewise at r²SCAN's lattice, for r²SCAN's lowest form and highest saddle alone, though a hybrid on so coarse a mesh is unreliable in a conductor.", "search": "The potential found 12 forms and tried 83 paths between them. r²SCAN then made 25 relaxations, screened the saddles that could matter by single points, and made 15 climbing-image elastic bands, from bent starts. No saddle's vibrations were calculated. The search lets the guest push out a host atom that stays near, but adds no other defect to the ideal crystal. This is diffusion through the perfect lattice, while in a real film grain boundaries are often much faster.", "definitions": "The migration barrier is the highest saddle of the lowest path found on which the guest can travel without end, over the defect's lowest form. The highest saddle over the guest's own element is the solution energy plus the barrier. The guest comes from diamond-cubic Si. A relaxation volume is by how much the defect would swell a free crystal, and directions are on the conventional cell's three axes.", "known_errors": "Interstitials' barriers in compounds haven't been checked against measurements. In tests, a final mesh 1.6 times as dense moved 9 barriers by 0.01 eV on average (0.4% of their size, and 0.03 eV at most), and 21 vacancies' formation energies by 0.03 eV on average (1.4% of their size, and 0.13 eV at most). Cells of twice the size moved 14 barriers by 0.09 eV on average (3.0% of their size, and 0.39 eV at most), and 12 vacancies' formation energies by 0.07 eV on average (2.3% of their size, and 0.29 eV at most). VASP in our DFT code's place moved 7 barriers by 0.01 eV on average (0.3% of their size, and 0.02 eV at most), and 4 vacancies' formation energies by 0.01 eV on average (0.3% of their size, and 0.02 eV at most). The search can miss a lower path or form. Of 53 routes that a test searched again, twice as hard and with other potentials, 4 ended with a saddle or a resting form over 0.1 eV lower, and 2 with one that much higher, by up to 23% of the barrier. ", "doubts": ["Some of these results are doubtful; see the notes after them."], "host": {"name": "ZrN", "structure": "rock salt", "space_group": "Fm-3m (225)", "r²SCAN lattice constants, Å": [4.586, 4.586, 4.586], "r²SCAN bulk modulus, GPa": 262, "supercell": "128 sites, at least 12.97 Å from their images", "formation energy, eV per atom": {"r²SCAN": -1.94, "PBEsol": -1.94, "RPBE": -1.54, "optB86b-vdW": -1.95}, "r²SCAN mean Bader charges, e": {"Zr": 1.98, "N": -1.98}, "r²SCAN chemical potentials, in eV from the pure elements'": {"Zr-rich (where N vacancies cost nothing)": {"Zr": -0.4, "N": -3.48}, "N-rich (where Zr vacancies cost nothing)": {"Zr": -2.62, "N": -1.26}}}, "values": {"migration barrier, eV": {"r²SCAN": 3.0, "PBEsol": 2.8, "RPBE": 2.74, "optB86b-vdW": 2.82, "HSE06": 3.15}, "solution energy, eV": {"r²SCAN": 7.06, "PBEsol": 7.18, "RPBE": 6.73, "optB86b-vdW": 7.12}, "highest saddle over the guest's own element, eV": {"r²SCAN": 10.06, "PBEsol": 9.98, "RPBE": 9.48, "optB86b-vdW": 9.94}, "directions": "That barrier is for travel in all three dimensions.", "with the guest never resting on a host atom's site": {"lowest such form over the lowest of all, eV": {"r²SCAN": 1.93, "PBEsol": 1.31, "RPBE": 1.74, "optB86b-vdW": 1.58}, "migration barrier from that form, eV": {"r²SCAN": 1.38, "PBEsol": 1.49, "RPBE": 1.25, "optB86b-vdW": 1.36}}, "agreement": "r²SCAN, PBEsol, RPBE and optB86b-vdW put the migration barrier from 2.74 to 3.00 eV, a spread of 9% of r²SCAN's value."}, "rates": {"about": "Each is log₁₀ of a rate in s⁻¹, as ν exp(−E/kT) with that functional's energy. ν is 12 THz, the frequency in a sine-shaped well of the limiting hop's r²SCAN height, length and mass. That leaves out the entropy and the number of equivalent hops, which can add two or more decades, and an error of 0.1 eV is 0.75 decades at 400 °C.", "one interstitial's passages over the highest saddle": {"100 °C": {"r²SCAN": -27.4, "PBEsol": -24.8, "RPBE": -24.0, "optB86b-vdW": -25.0}, "400 °C": {"r²SCAN": -9.4, "PBEsol": -7.9, "RPBE": -7.5, "optB86b-vdW": -8.0}, "800 °C": {"r²SCAN": -1.0, "PBEsol": -0.1, "RPBE": 0.2, "optB86b-vdW": -0.2}}}, "the lowest form, in r²SCAN": {"form": "The guest is on a site of N, 0.01 Å from its centre. An atom of N lies off the sites, 1.72 Å from the guest.", "guest's nearest atoms' distances, Å": {"N": [1.72]}, "guest's Bader charge, e": -0.62, "guest's Bader volume, Å³": 15.4, "guest's moment, μB": 0.0, "relaxation volume, Å³": 22.5, "atoms around the guest (x y z from it, Å)": "N 0.99 0.99 -0.99; Zr 0.00 0.00 2.43; Zr 0.00 -2.43 0.00; Zr -2.43 0.00 0.00; Zr 2.49 -0.05 0.05; Zr -0.05 2.49 0.05; Zr -0.05 -0.05 -2.49; N -2.33 0.01 2.32; N 0.01 -2.33 2.32; N -2.33 -2.33 -0.01; N -2.32 2.35 -0.01; N 2.35 -2.32 -0.01; N 0.01 -2.32 -2.35; N -2.32 0.01 -2.35; N 0.00 2.35 2.33; N 2.35 0.01 2.33; N 2.47 -0.14 -2.47; N -0.14 2.47 -2.47; N 2.47 2.47 0.15"}, "the highest saddle, in r²SCAN": {"on a hop in which": "the guest moves 1.61 Å and an atom of N moves 1.52 Å", "guest's nearest atoms' distances, Å": {"N": [1.71]}, "guest's Bader charge, e": 0.32, "guest's Bader volume, Å³": 11.8, "guest's moment, μB": 0.0, "relaxation volume, Å³": 24.3, "atoms around the guest (x y z from it, Å)": "N 1.21 0.00 -1.21; Zr -2.03 0.01 -1.06; Zr 1.06 0.00 2.03; N -1.62 0.00 1.62; Zr 0.75 -2.30 -0.75; Zr 0.75 2.30 -0.74; N 0.80 -2.34 1.67; N -1.67 -2.34 -0.80; N -1.67 2.34 -0.80; N 0.80 2.34 1.67; Zr -1.51 -2.22 1.51; Zr -1.52 2.23 1.51; Zr 3.19 0.00 -0.69; Zr 0.69 0.00 -3.19"}, "path": {"about": "Energies here are r²SCAN's with the quicker settings, over form A, which is the lowest with the final ones. These hops can be repeated without end, and each round advances the guest by 1.62 Å along [1 -1 0] on average.", "forms": {"A": {"energy, eV": 0.0, "form": "The guest is on a site of N, 0.01 Å from its centre. An atom of N lies off the sites, 1.72 Å from the guest."}, "B": {"energy, eV": 2.92, "form": "The guest lies off the sites, 1.62 Å from the nearest."}}, "hops": [{"from": "A", "to": "B", "in which": "the guest moves 1.61 Å and an atom of N moves 1.52 Å", "top, eV": 3.05}, {"from": "B", "to": "A", "in which": "the guest moves 1.61 Å and an atom of N moves 1.52 Å", "top, eV": 3.05}]}, "notes_on_the_results": {"doubts": ["The search stopped with hops still untried that might give a lower path."]}, "run_times": ["r²SCAN relaxation of the perfect supercell, in our DFT code (128 atoms): 57 s on 16 vCPUs (AMD EPYC).", "r²SCAN single points at the full cutoff, on the fine mesh with a search for lower electronic states, and on the coarse mesh, in our DFT code, 5 runs (128 to 129 atoms): 735 to 1,248 s each on 16 vCPUs (AMD EPYC, Intel Xeon).", "single points in PBEsol, RPBE, optB86b-vdW, in our DFT code, 2 runs (128 to 129 atoms): 121 to 1,099 s each on 8 vCPUs (AMD EPYC).", "relaxations of a reference crystal or molecule in each functional, in our DFT code, 8 runs (2 to 8 atoms): 6 to 16 s each on 8 vCPUs (AMD EPYC).", "a search for forms and paths with the learned potential PET-OMat-S 1.0, which only proposes structures (129 atoms): 1,435 s on 8 vCPUs (Intel Xeon).", "a stretch of the search for the lowest path, which is many r²SCAN relaxations and elastic bands, in our DFT code, 5 runs (129 atoms): 2,129 to 3,891 s each on 16 vCPUs (AMD EPYC).", "single points in HSE06, in our DFT code (129 atoms): 47 s on one H200."]}